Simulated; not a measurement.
{"formula": "SrSn2", "space_group": "P6_3mc", "property": "Bader charges", "method": {"name": "r²SCAN, with Bader's analysis of the density", "program": "our DFT code", "known_error": "In our tests on over 100 crystals, our DFT code's and VASP's mean charges of an element differed by 0.01 e in the median, and by about 0.3 e at most, in perchlorates, where our DFT code's match a calculation with all the electrons."}, "notes": ["Sites are numbered by element in the order of the structure's list, and are given only where an element's atoms differ by 0.05 e or more.", "A Bader charge is not an oxidation state: in a salt it's usually smaller, and in an alloy it also counts how the atoms share the space.", "Our own script averages the atoms' charges, and gives any maximum of the density on a bond between two like atoms of a non-metal or metalloid to those atoms.", "Electrons between the atoms, as in an electride, count as an atom's unless the density has a maximum there.", "The values leave out spin–orbit coupling."], "values": {"mean_charges_e": {"Sr": 1.38, "Sn": -0.69}, "charges_of_unlike_sites_e": {"Sn1": -0.56, "Sn2": -0.82}, "mean_basin_volumes_Å3": {"Sr": 22.1, "Sn": 39.8}}, "structure": {"cell": {"a": 4.567, "c": 11.246}, "sites": [["Sr", "2b", "1/3", "2/3", 0], ["Sn", "2a", 0, 0, 0.2048], ["Sn", "2b", "1/3", "2/3", 0.3174]], "relaxed_in": "r²SCAN", "starting_structure": "a guess, made by putting other elements into another crystal's structure, and relaxing or resizing it with learned potentials"}, "ground_state": {"method": "r²SCAN", "program": "our DFT code", "energy_above_hull_meV_per_atom": 0, "magnetic_order": "none"}, "run_times": {"this_property": ["Our DFT code, r²SCAN single point with Bader charges (6 atoms, 605 k-points): 27 s on 4 vCPUs (Intel Xeon)."]}}